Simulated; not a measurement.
{"formula": "Sr3(SeO3)2I2", "space_group": "C2", "property": "effective masses", "method": {"name": "r²SCAN without spin–orbit coupling or phonons, as the bare bands' conductivity masses, averaged over each edge's carriers at 300 K", "program": "The DFT code and BoltzTraP2 26.3.1", "known_error": "In our tests against HSE06 with spin–orbit coupling, r²SCAN's mean masses were 8% off for the electrons of 12 semiconductors and 13% off for the holes of nine, which were mostly too light."}, "notes": ["A carrier's mass is the harmonic mean over directions.", "The distance to the next band is the least at one k-point, among the states within 0.1 eV of the edge.", "Spin–orbit coupling on its heavy atoms can change the masses markedly.", "Coordinates of k are in the reciprocal axes of the conventional cell.", "The remaining notes are on the crystal's structure and ground state.", "The gap in r²SCAN is typically 20 to 30% too narrow, by our tests.", "With spin–orbit coupling a gap in r²SCAN is usually too narrow, so it needn't be nearer the real one than the gap without."], "values": {"electron_mass_mₑ": 2.7, "electron_masses_by_direction_mₑ": {"along a": 1.8, "along b": 3.1, "normal to the ab plane": 4.4}, "electron_density_of_states_mass_mₑ": 3.9, "effective_density_of_conduction_states_at_300_K_per_cm3": 2e+20, "conduction_bottom_at": "near k = (1, 0.31, −0.49)", "distance_to_the_next_conduction_band_eV": 0.04, "hole_mass_mₑ": 2.9, "hole_masses_by_direction_mₑ": {"normal to the bc plane": 1.4, "along b": 5.8, "along c": 6.8}, "hole_density_of_states_mass_mₑ": 3.2, "effective_density_of_valence_states_at_300_K_per_cm3": 1.4e+20, "valence_top_at": "Γ", "distance_to_the_next_valence_band_eV": 0.23}, "structure": {"cell": {"a": 13.251, "b": 5.703, "c": 7.424, "beta": 94.01}, "sites": [["Sr", "2a", 0, 0, 0], ["Sr", "4c", 0.2114, 0.5476, 0.1864], ["Se", "4c", 0.0959, 0.5458, 0.7633], ["I", "4c", 0.1445, 0.0592, 0.3994], ["O", "4c", 0.0247, 0.5938, 0.1939], ["O", "4c", 0.1328, 0.3082, 0.8966], ["O", "4c", 0.153, 0.7674, 0.895]], "relaxed_in": "r²SCAN", "starting_structure": "a guess, made by putting other elements into another crystal's structure, and relaxing or resizing it with learned potentials"}, "ground_state": {"method": "r²SCAN", "program": "dft", "energy_above_hull_meV_per_atom": 0, "magnetic_order": "none"}, "run_times": {"this_property": ["r²SCAN single point with band energies, 5 runs (13 atoms, 36 k-points): from 12 s (bands at 69 k-points) to 43 s (bands at 320 k-points) on 16 vCPUs, summing to 2.2 min.", "r²SCAN single point with band energies (13 atoms, 36 k-points, bands at 1 k-point): 11 s on 4 vCPUs (AMD EPYC).", "BoltzTraP2, band interpolation and Boltzmann transport (13 atoms, 6 bands, 592 irreducible k-points): 5 s on 4 vCPUs (AMD EPYC).", "Together these used 37 vCPU-minutes."]}}